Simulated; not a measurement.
{"series": "Wet etching by H₃O⁺ (hydrolysis), with 4 further water molecules: Si–OSiH₃, with OH or F on the centre", "what_changes": "the number of F groups on the centre", "about": "These values are gathered from the members' own records, and the series may have further members that aren't given here. A pair of members is compared in the methods that have both. The methods disagree on it if two put it in opposite orders, each by more than any stated margin, and it's otherwise too close to tell if one is within that margin. Signs are counted likewise. A percentage is null where the mean size is within the margin. Agreement between methods doesn't show that they're right.", "quantities": [{"quantity": "the free-energy barrier at 25 °C, in kJ/mol, as the largest rise from the separate reactants, their complex or an intermediate", "methods_and_checks": ["Each cluster is a free molecule, whose name gives the bond that breaks after a dash, or as atoms 1 and 2 of its SMILES, and one step's rate isn't a film's etch rate. The functionals' values are def2-TZVPD single points by PySCF 2.15.1, in SMD water unless another continuum is named, on B3LYP-D4's structures, which a learned potential proposed, and with B3LYP-D4's vibrations. Any CCSD(T) is Psi4 1.11's DLPNO, with MP2's correction to the basis limit and ωB97M-V's solvation. The separate reactants are the cluster alone, and the etchant with its waters, each at 1 mol/L but for water, which is pure. Every method's barrier is along the path whose top is the lowest found by ωB97M-V, though it may start from a minimum beside that path, and every method's highest free energy is on that same path, which needn't be the lowest by the other methods. These calculations missed their check against measurements. ωB97M-V's barriers are 13 kJ/mol (17%) off on average for molecules in water, and order 49 of 53 clearly different pairs rightly, but its differences are about as far off as the measured ones are large. Against films' etch rates it's 27 kJ/mol (30%) off for Si, Ge and their compounds, and 44 (54%) too low for metals' oxides. It orders only 24 of 35 clear pairs of films rightly, and wrongly makes nitride faster than silica in dilute HF, and Ge slower than Si in H₂O₂.", "H₃O⁺ has to stay beside the bond, and one of its own few waters attacks, so its barrier is probably higher than in a bath. ", "Water's own path also runs in such a bath, so a barrier above water's doesn't mean that this etchant slows the step."], "members": [{"member": "Si(OH)₃–OSiH₃", "note": "Associative.", "PBE0-D3(BJ)": 81.3, "r²SCAN-D4": 76.7, "LC-ωPBE-D3(BJ)": 82.1, "ωB97M-V in C-PCM": 83.3}, {"member": "Si(OH)₂F–OSiH₃", "note": "Associative.", "PBE0-D3(BJ)": 68.7, "r²SCAN-D4": 63.4, "LC-ωPBE-D3(BJ)": 70.6, "ωB97M-V in C-PCM": 87.1}, {"member": "Si(OH)F₂–OSiH₃", "note": "Associative.", "PBE0-D3(BJ)": 61.7, "r²SCAN-D4": 57.8, "LC-ωPBE-D3(BJ)": 63.9, "ωB97M-V in C-PCM": 69.1}, {"member": "SiF₃–OSiH₃", "note": "Associative.", "PBE0-D3(BJ)": 53.9, "r²SCAN-D4": 45.5, "LC-ωPBE-D3(BJ)": 53.7, "CCSD(T)": 66.9, "ωB97M-V in C-PCM": 68.6}]}, {"quantity": "the path's highest free energy above the separate reactants at 25 °C, in kJ/mol", "methods_and_checks": ["Each cluster is a free molecule, whose name gives the bond that breaks after a dash, or as atoms 1 and 2 of its SMILES, and one step's rate isn't a film's etch rate. The functionals' values are def2-TZVPD single points by PySCF 2.15.1, in SMD water unless another continuum is named, on B3LYP-D4's structures, which a learned potential proposed, and with B3LYP-D4's vibrations. Any CCSD(T) is Psi4 1.11's DLPNO, with MP2's correction to the basis limit and ωB97M-V's solvation. The separate reactants are the cluster alone, and the etchant with its waters, each at 1 mol/L but for water, which is pure. Every method's barrier is along the path whose top is the lowest found by ωB97M-V, though it may start from a minimum beside that path, and every method's highest free energy is on that same path, which needn't be the lowest by the other methods. These calculations missed their check against measurements. ωB97M-V's barriers are 13 kJ/mol (17%) off on average for molecules in water, and order 49 of 53 clearly different pairs rightly, but its differences are about as far off as the measured ones are large. Against films' etch rates it's 27 kJ/mol (30%) off for Si, Ge and their compounds, and 44 (54%) too low for metals' oxides. It orders only 24 of 35 clear pairs of films rightly, and wrongly makes nitride faster than silica in dilute HF, and Ge slower than Si in H₂O₂.", "H₃O⁺ has to stay beside the bond, and one of its own few waters attacks, so its barrier is probably higher than in a bath. ", "Water's own path also runs in such a bath, so a barrier above water's doesn't mean that this etchant slows the step."], "members": [{"member": "Si(OH)₃–OSiH₃", "PBE0-D3(BJ)": 81.3, "r²SCAN-D4": 76.7, "LC-ωPBE-D3(BJ)": 82.1, "ωB97M-V in C-PCM": 83.3}, {"member": "Si(OH)₂F–OSiH₃", "PBE0-D3(BJ)": 68.7, "r²SCAN-D4": 63.4, "LC-ωPBE-D3(BJ)": 70.6, "ωB97M-V in C-PCM": 87.1}, {"member": "Si(OH)F₂–OSiH₃", "PBE0-D3(BJ)": 61.7, "r²SCAN-D4": 57.8, "LC-ωPBE-D3(BJ)": 63.9, "ωB97M-V in C-PCM": 69.1}, {"member": "SiF₃–OSiH₃", "PBE0-D3(BJ)": 53.9, "r²SCAN-D4": 45.5, "LC-ωPBE-D3(BJ)": 53.7, "CCSD(T)": 66.9, "ωB97M-V in C-PCM": 68.6}]}]}